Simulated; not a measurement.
{"formula": "Y3AuC", "space_group": "Pnma", "property": "plasma frequency and Fermi velocity", "method": {"name": "r²SCAN", "program": "The DFT code and BoltzTraP2 26.3.1", "known_error": "In our tests on 28 metals, its plasma frequencies missed the measured ones by 13% in the median and were mostly too high, most of all in the magnets Fe and FeSn, at 1.7 and 2.6 times the measured."}, "notes": ["BoltzTraP2 interpolated the bands from 576 irreducible k-points. The sums over the Fermi surface are at 300 K, without spin–orbit coupling. The plasma frequency is Drude's, unscreened. All electrons are taken to have one mean free path λ, which isn't calculated. Correlations that make electrons heavier are left out."], "values": {"plasma_frequency_eV": 1.68, "rms_fermi_velocity_1e5_m_per_s": 1.8, "resistivity_times_mean_free_path_1e-16_ohm_m2": 34.6, "lowest_plasma_frequency_eV": 1.37, "highest_plasma_frequency_eV": 1.91, "resistivity_times_mean_free_path_along_best_axis_1e-16_ohm_m2": 29.5, "resistivity_times_mean_free_path_along_worst_axis_1e-16_ohm_m2": 47.3}, "structure": {"cell": {"a": 6.989, "b": 9.579, "c": 6.747}, "sites": [["Y", "4c", 0.0184, 0.25, 0.0904], ["Y", "8d", 0.2109, 0.0463, 0.7066], ["Au", "4c", 0.4465, 0.25, 0.9805], ["C", "4a", 0, 0, 0]], "relaxed_in": "r²SCAN", "starting_structure": "a guess, made by putting other elements into another crystal's structure, and relaxing or resizing it with learned potentials"}, "ground_state": {"method": "r²SCAN", "program": "dft", "energy_above_hull_meV_per_atom": 0, "magnetic_order": "none"}, "notes_on_the_results": {"notes": ["The plasma frequency is 1.91 eV along b, 1.71 along a and 1.37 along c, with a root mean square of 1.68. On their own k-mesh, these sums have 0.75 states per eV and atom at the Fermi level.", "The resistivity times λ is 29.5 × 10⁻¹⁶ Ω m² along b, 31.5 along a and 47.3 along c, with a harmonic mean of 34.6."]}, "run_times": {"this_property": ["r²SCAN single point with band energies, 7 runs (20 atoms, 96 k-points): from 16 s (bands at 42 k-points) to 57 s (bands at 576 k-points) on 16 vCPUs (AMD EPYC), summing to 4.8 min.", "BoltzTraP2, band interpolation and Boltzmann transport, 4 runs (20 atoms, 11 bands): from 2 s (42 irreducible k-points) to 6 s (576 irreducible k-points) on 4 vCPUs (AMD EPYC), summing to 15 s.", "Together these used 78 vCPU-minutes."]}}